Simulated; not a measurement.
{"formula": "VNiIr2", "space_group": "R-3m", "property": "magnetocrystalline anisotropy and orbital moments", "method": {"name": "r²SCAN with spin–orbit coupling, in the projected form, by second variation, summed by tetrahedra, without the spins' canting", "program": "dft", "known_error": "On 20 ferromagnetic metals in our tests, given their measured structures and orders, it had the measured easy direction for 16 and the anisotropy constant within a factor of two for 10, but another order can reverse its sign. r²SCAN has no unique form for spins that can tilt. On 60 random magnets with small cells, in the DFT code but with smearing, older PAW data and coarser k-meshes, the spin–orbit part in its multicollinear form, which we trust less, differed from the projected form's by a median of 21%, and had the other sign for 6."}, "notes": ["The anisotropy is for 0 K, and includes the dipolar energy. We haven't tested the orbital moments against measurements.", "An element's sites are numbered as they come in the structure."], "caution": "Some of these results are doubtful; see the notes after them.", "values": {"anisotropy_constant_MJ_per_m3": -0.089, "anisotropy_energy_meV_per_magnetic_atom": -0.029, "easy_plane_at_right_angles_to": "c", "direction_is_clear_of_the_k_point_error": false, "spin_magnetisation_T": 0.05, "orbital_moments_μB": {"spins along c": {"V2": 0.001, "Ni": 0.02, "Ir": 0.002}, "spins along a": {"V2": -0.003, "Ni": 0.011, "Ir": 0.003}}}, "structure": {"cell": {"a": 5.357, "c": 18.909}, "sites": [["V", "3a", 0, 0, 0], ["V", "6c", 0, 0, 0.218], ["Ni", "9e", 0.5, 0, 0], ["Ir", "18h", 0.1652, 0.8348, 0.5589]], "relaxed_in": "r²SCAN", "starting_structure": "a guess, made by putting other elements into another crystal's structure, and relaxing or resizing it with learned potentials"}, "ground_state": {"method": "r²SCAN", "program": "dft", "energy_above_hull_meV_per_atom": 14, "magnetic_order": "ferromagnetic", "kind_of_order_is_decided_in_this_method": false}, "notes_on_the_results": {"notes": ["Spin–orbit coupling is added to the collinear state by second variation. In r²SCAN the spin moments within atomic spheres are V2 −0.08, Ni 0.30 μB.", "The spins come out lying in the plane at right angles to c. Along c they cost 0.0289 meV per magnetic atom more, so K = −0.089 MJ/m³, to within about 0.060 from the k-points and how they are summed. K is too near its error, so which direction is easier isn't settled.", "In meV per magnetic atom, the energy along a less that along c is made of +0.0108 from spin–orbit coupling in second variation with smearing, −0.0388 from removing the smearing and −0.0008 from the dipolar fields between the atoms (without a sample's shape). Half the change in each element's spin–orbit energy is V +0.0034, Ni −0.0475, Ir +0.0494. That splits what two elements cause together equally between them, and would add up to the first part if second order were exact. The shares leave out what removing the smearing adds, so they are at best a rough guide to which element causes the anisotropy.", "Orbital moments are means over a site's atoms, projected on orthogonalised (Löwdin) atomic orbitals, in second variation, and positive where parallel to the atom's spin.", "The anisotropy field 2|K|/M would be 4.1 T, but no field, magnetic hardness or energy product is given as a value, since K's sign isn't settled.", "The elements' parts nearly cancel, so second variation may be far off a self-consistent result.", "The dipolar part is summed over the spin density of the run without spin–orbit coupling. It leaves out each atom's field on itself, taking an atom to be all the points that lie nearest to it.", "In its projected form, r²SCAN sees the spin density only along the direction that is being tested, so a tilt of the spins away from that direction has no exchange field. Symmetry lets the spins cant when they lie along some of these directions. The projected form leaves out the energy of that canting, which can exceed the whole anisotropy, and reverse its sign.", "By the DFT code's own check, second variation's spin–orbit part may be off even in sign, through terms of higher order in the coupling or too coarse a k-mesh.", "The finest k-mesh has 1,960 points. The directions' energies are summed on it by tetrahedra, which have no smearing but converge more slowly with the k-mesh. The density, the spin and orbital moments and the elements' shares have a Gaussian smearing of 0.1 eV. The PAW data and the cutoff, of 627 eV, are the defaults of the DFT code.", "The remaining notes are on the crystal's structure and ground state.", "The magnetic order is undecided, since the lowest states are too close to rank with confidence. DFT often gives a metal weak moments that the real one lacks, so this one's may not be real."]}, "run_times": {"this_property": ["r²SCAN single point (12 atoms, 245 k-points, spin-polarised): 41 s on 4 vCPUs (Intel Xeon).", "NumPy and SciPy, dipolar sum over the spin density: 7 s on 4 vCPUs (Intel Xeon).", "r²SCAN single point with force-theorem magnetic anisotropy, continued from the converged state (12 atoms, 245 k-points, 1,960-point k-mesh for the non-self-consistent bands, spin-polarised): 5.5 min on 4 vCPUs (Intel Xeon).", "Together these used 25 vCPU-minutes."]}}